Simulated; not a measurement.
{"formula": "KEu2Cl6", "space_group": "P-31m", "property": "magnetic ground state among collinear orders", "method": {"name": "r²SCAN+rVV10", "program": "dft", "known_error": "On compounds whose moments are Eu's in our tests, it told rightly whether a magnet has a net moment or is an antiferromagnet in 40 of 65, gave a net moment to 25 of the 51 antiferromagnets, and gave moments to all 6 that have no magnetic order. Its competing phases and elements may have used any of our builds. Put on one zero, their energies agreed within 0.13 meV per atom in nine of ten, but about one magnetic run in fifty ended in another state."}, "notes": ["The moments are spins alone, and a site's is that within a sphere whose radius is about 0.4 of its atom's shortest bond.", "The polarisation is averaged over about 0.1 eV.", "r²SCAN can make the volume of a compound of divalent Eu 5% too small."], "caution": "Some of these results are doubtful; see the notes after them.", "structure": {"cell": {"a": 7.271, "c": 6.292}, "sites": [["K", "1a", 0, 0, 0], ["Eu", "2d", "1/3", "2/3", 0.5], ["Cl", "6k", 0.3629, 0, 0.2605]], "relaxed_in": "r²SCAN+rVV10", "starting_structure": "a guess, made by putting other elements into another crystal's structure, and relaxing or resizing it with learned potentials"}, "values": {"magnetic_order": "ferromagnetic", "kind_of_order_is_decided_in_this_method": false, "net_moment_μB_per_formula_unit": 13.0, "magnetisation_T": 0.53, "site_moments_μB": {"Eu": 6.45}, "spin_polarisation_at_fermi_level_percent": 100, "whole_band_gap_of_the_insulating_spin_eV": 6.33, "list_of_orders": [{"order": "parallel spins", "energy_meV_per_magnetic_atom": 0}, {"order": "spins opposed in none of the Eu–Eu pairs at 4.20 Å and all at 6.29 Å", "energy_meV_per_magnetic_atom": 0.0}, {"order": "spins opposed in 1/3 of the Eu–Eu pairs at 4.20 Å and all at 6.29 Å", "energy_meV_per_magnetic_atom": 3.4}, {"order": "spins opposed in 1/3 of the Eu–Eu pairs at 4.20 Å and none at 6.29 Å", "energy_meV_per_magnetic_atom": 3.5}, {"order": "spins opposed in all of the Eu–Eu pairs at 4.20 Å and none at 6.29 Å", "energy_meV_per_magnetic_atom": 12.4}]}, "ground_state": {"method": "r²SCAN+rVV10", "program": "dft", "energy_above_hull_meV_per_atom": 37}, "notes_on_the_results": {"notes": ["By their coarse meshes of k-points, the list's energies can be several meV off.", "The magnetic order is undecided, since the lowest states are too close to rank with confidence. One of them has opposed spins and no net moment, and the values are for another.", "This is the lowest state found from 17 collinear starts. The list's distances and energies, per Eu, are from rougher runs with fewer k-points, on the structure relaxed from parallel spins. With the full k-points, and relaxed only where that promised a gain, the best other state lies within 0.1 meV per Eu of it. The list leaves out further states, from +7.4 up.", "It is a half-metal, with its gap in the minority spin. r²SCAN puts europium's filled 4f states too high, which often closes a gap, and then makes its magnetic order and spin polarisation unreliable. In that functional the crystal's electrons nearly fill whole bands, so the real one may well be a semiconductor.", "r²SCAN+rVV10 can choose the wrong magnetic order in a metal."]}}